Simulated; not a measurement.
{"material": "Fm-3m YH₂(110) on Pnna SnWO₄(010)", "family": "metals on semiconductors and insulators", "design": {"substrate": "SnWO4", "film": "YH2", "fit": 1}, "method": "One abrupt interface between two stoichiometric slabs in vacuum, at 0 K, with the film strained to the substrate. Indices are on the axes of each space group's standard setting. Each crystal was relaxed beforehand in r²SCAN+rVV10 in VASP. The learned potential PET-MAD ranked its faces and endings, and with D3 chose the arrangement, and but for magnetic metals and some other magnets set the film's thinning and inner displacements and each slab's far face, which DFT holds as they are. r²SCAN+rVV10 in our DFT code (PAW, 480 eV, dipole correction) relaxed up to 6 Å on each side of the interface, and the same atoms of each slab alone, for up to three pairs of endings. The values are those of the pair with the highest work of separation less the cost of its two cuts, which is the potential's less what the bare slabs gain in DFT. Band edges are those of the unstrained bulk crystals in HSE06, plus any spin–orbit shift from r²SCAN in VASP, lined up by the atoms' potentials in each slab's middle, and followed to the interface along any field there.", "check_against_measurements": {"summary": "The barriers were compared with published measurements on 249 pairs, whatever face was measured and with a pair's two barriers related by its measured gap, and were 0.45 eV off for electrons and 0.53 for holes (root mean square), with the largest misses on wide gaps. Their differences between two substrates under one metal beat predicting none, though for electrons only narrowly without the gaps of over 5 eV, but those between two metals on one substrate didn't: they were 0.44 eV off against 0.38, though 70% of those measured at 0.2 eV or more had the right sign. The works were compared with those of 62 pairs, mostly from liquid drops on ceramics or glass and then raised by 28% (the median by which the solid metals' calculated surface energies exceed their liquids' measured surface tensions), and were 0.76 J/m² too high on average, most of all on nitrides, SiC and diamond, and their differences were worse than predicting none (1.04 against 0.54 J/m²). The dipole is unchecked. Where two metals' barriers were calculated to differ by 0.65 eV or more, the measured difference was typically a third of that, so a ranking of metals is the calculation's, and may not hold in real contacts. The 25 electron barriers that were calculated at 0.6 eV or less, with 1.5 eV or more for holes, were 0.5 eV too low on average. About a fifth of the library was added after this comparison: most of its magnets, ordered alloys and semimetals, every crystal of over 24 atoms, and those with Pr, Nd or a noble gas. Eleven electron barriers with those metals, seven of them Cr's, were then 0.77 eV off, or 0.43 without Cr on BN, which was 2.2 eV too low. Three more were stopped unfinished.", "properties": {"electron barrier": {"bar": "missed, with an error in a change of substrate of 0.63 eV, against a bar of 0.40 and 1.31 for predicting no change", "least_change_taken_as_resolved": "0.65 eV"}, "hole barrier": {"bar": "missed, with an error in a change of substrate of 0.80 eV, against a bar of 0.40 and 1.71 for predicting no change", "least_change_taken_as_resolved": "0.8 eV"}}, "failed": {"a barrier's change between two metals on one substrate": "an error of 0.44 eV, against a bar of 0.40 and 0.38 for predicting no change", "work of separation": "an error in a change of 1.04 J/m², against a bar of 0.45 and 0.54 for predicting no change"}}, "known_limit": "Against measurements of liquid metals on crystals with a gap, this method's works of separation did worse than predicting no change. They are those of ideal, clean faces, and can be many times the measured ones, above all on diamond, SiC and nitrides.", "warnings": ["Nothing tests how far the two crystals would react in time, or whether this interface could be grown. Other faces, endings or oxygen contents can give very different values."], "caution": "Some of these results are doubtful; see the notes after them.", "substrate": {"formula": "SnWO4", "space_group": "Pnna", "lattice_lengths_A": [5.564, 11.667, 4.98], "face": "(010)", "cells_in_the_ending": 1, "outer_planes_before_relaxing": "Sn, O₂ at 1.2 Å, O₂ at 2.4 Å, W₂ at 2.9 Å (the cut goes through a plane of Sn₂, and leaves it partly filled, with Sn)", "on_the_relaxed_bare_face": "each element's outermost atom lies at a depth of 0.0 Å for Sn, 0.8 Å for O and 2.5 Å for W", "hse06_gap_eV": 1.78, "r2scan_rvv10_gap_without_spin_orbit_coupling_eV": 1.25, "spin_orbit_coupling_included": true, "bare_ionisation_energy_eV": 5.54, "bare_electron_affinity_eV": 3.76}, "film": {"formula": "YH2", "space_group": "Fm-3m", "lattice_lengths_A": [5.192, 5.192, 5.192], "face": "(110)", "cells_in_the_ending": 1, "outer_planes_before_relaxing": "YH₂, YH₂ at 1.8 Å", "on_the_relaxed_bare_face": "each element's outermost atom lies at a depth of 0.0 Å for H and 0.3 Å for Y", "note": "The lattice lengths are the unstrained crystal's, and the bare levels the strained film's.", "bare_work_function_eV": 1.77}, "fit": "3 cells of YH₂(110) on 2 of SnWO₄(010), with [001] along [001], in 55.4 Å² and 159 atoms; the film is strained by +1.0% and −4.1% in the plane and +1.2% along its normal", "values": {"electron_barrier_eV": 0.03, "hole_barrier_eV": 1.75, "work_of_separation_J_per_m2": 1.64, "shortest_distance_across_A": 2.01, "interface_dipole_eV": -2.02}, "standard_errors": {"electron_barrier_eV": 0.2, "hole_barrier_eV": 0.2, "interface_dipole_eV": 0.2}, "definitions": {"electron_barrier_eV": "The substrate's conduction edge less the Fermi level.", "hole_barrier_eV": "The Fermi level less the substrate's valence edge.", "work_of_separation_J_per_m2": "The energy to part the interface into two relaxed slabs, with the film still strained.", "shortest_distance_across_A": "The shortest distance between an atom of the substrate and one of the film.", "interface_dipole_eV": "How far joining raises the film's levels against the substrate's, from where a common vacuum level puts them.", "standard_errors": "Rough allowances for tied endings, a field in a slab, charge in r²SCAN's bands or a semimetal's gap on the k-mesh. They aren't statistical, and leave out the method's own error."}, "search": ["the learned potential PET-MAD, with D3's dispersion, relaxed 32 placings, and has a work of separation of 1.80 J/m² for this one", "SnWO₄ ends, before relaxing and in one cell of its face, in Sn, O₂ at 1.2 Å, O₂ at 2.4 Å, W₂ at 2.9 Å (the cut goes through a plane of Sn₂, and leaves it partly filled, with Sn)", "YH₂ ends, before relaxing and in one cell of its face, in YH₂, YH₂ at 1.8 Å"], "other_endings": [], "bonding": "shortest distance across 2.01 Å (H–Sn, the film's atom first); contacts within 1.17 times their covalent radii and 0.7 Å of both atoms' shortest: Y–O 9.0 per nm² at 2.19–2.46 Å", "structure": {"cell_A": [[4.98, 0.0, 0.0], [0.0, 11.128, 0.0], [0.0, 0.0, 50.4]], "symbols": "Sn O O O O W W O O O O Sn Sn O O O O W W O O O O Sn Sn O O O O W W O O O O Sn Sn O O O O W W O O O O Sn Sn O O O O W W O O O O Sn Sn O O O O W W O O O O Sn Sn O O O O W W O O O O Sn Sn O O O O W W O O O O Sn Y H H Y H H Y H H Y H H Y H H Y H H Y H H Y H H Y H H Y H H Y H H Y H H Y H H Y H H Y H H Y H H Y H H Y H H Y H H Y H H Y H H", "substrate_atoms": 96, "positions_from_the_learned_potential_A": [[3.76, 3.9, 7.66], [0.46, 4.72, 8.56], [4.38, 2.09, 8.51], [2.32, 0.75, 9.65], [2.75, 3.66, 9.6], [3.7, 1.72, 10.18], [1.23, 4.56, 10.22], [4.81, 0.43, 10.76], [0.26, 3.18, 10.79], [1.99, 5.02, 11.91], [2.98, 2.25, 11.85], [3.59, 4.17, 13.08], [1.39, 1.39, 13.08], [2.98, 0.55, 14.3], [2.0, 3.33, 14.3], [4.98, 4.86, 15.44], [0.0, 2.08, 15.44], [1.24, 3.68, 16.0], [3.73, 0.89, 16.0], [2.49, 4.86, 16.55], [2.49, 2.08, 16.55], [4.49, 0.55, 17.7], [0.49, 3.33, 17.7], [3.88, 4.17, 18.91], [1.1, 1.39, 18.91], [0.49, 5.01, 20.13], [4.49, 2.23, 20.13], [2.49, 0.7, 21.27], [2.49, 3.48, 21.27], [3.73, 1.89, 21.83], [1.24, 4.67, 21.83], [0.0, 0.7, 22.39], [4.98, 3.48, 22.39], [2.0, 5.01, 23.53], [2.98, 2.23, 23.53], [3.59, 4.17, 24.75], [1.39, 1.39, 24.75], [3.0, 0.6, 26.0], [2.05, 3.41, 26.03], [4.97, 4.94, 27.27], [4.95, 2.19, 27.23], [1.22, 3.57, 27.66], [3.8, 0.73, 27.66], [2.43, 4.99, 28.42], [2.43, 2.07, 28.32], [4.51, 0.83, 29.5], [0.64, 3.41, 29.56], [1.51, 1.53, 30.06], [3.76, 9.47, 7.66], [0.46, 10.29, 8.56], [4.38, 7.65, 8.51], [2.32, 6.31, 9.65], [2.75, 9.22, 9.6], [3.7, 7.29, 10.18], [1.23, 10.12, 10.22], [4.81, 5.99, 10.76], [0.26, 8.75, 10.79], [1.99, 10.58, 11.91], [2.98, 7.81, 11.85], [3.59, 9.74, 13.08], [1.39, 6.95, 13.08], [2.98, 6.12, 14.3], [2.0, 8.9, 14.3], [4.98, 10.43, 15.44], [0.0, 7.65, 15.44], [1.24, 9.24, 16.0], [3.73, 6.46, 16.0], [2.49, 10.43, 16.55], [2.49, 7.65, 16.55], [4.49, 6.12, 17.7], [0.49, 8.9, 17.7], [3.88, 9.74, 18.91], [1.1, 6.95, 18.91], [0.49, 10.57, 20.13], [4.49, 7.79, 20.13], [2.49, 6.26, 21.27], [2.49, 9.05, 21.27], [3.73, 7.45, 21.83], [1.24, 10.23, 21.83], [0.0, 6.26, 22.39], [4.98, 9.05, 22.39], [2.0, 10.57, 23.53], [2.98, 7.79, 23.53], [3.59, 9.74, 24.75], [1.39, 6.95, 24.75], [2.97, 6.14, 26.01], [2.07, 8.88, 26.12], [0.12, 10.53, 27.27], [4.96, 7.7, 27.24], [1.31, 9.18, 27.84], [3.81, 6.37, 27.62], [2.57, 10.46, 28.35], [2.49, 7.58, 28.48], [4.49, 6.19, 29.59], [0.47, 8.91, 29.46], [1.71, 6.26, 29.97], [4.27, 4.29, 42.45], [0.49, 6.15, 42.73], [3.07, 6.15, 42.74], [1.78, 6.15, 40.8], [3.02, 4.3, 40.76], [0.54, 4.3, 40.75], [4.27, 4.3, 38.89], [0.55, 6.16, 38.9], [3.01, 6.16, 38.9], [1.78, 6.15, 37.05], [3.03, 4.3, 37.05], [0.54, 4.3, 37.05], [4.28, 4.31, 35.19], [0.54, 6.15, 35.13], [3.03, 6.15, 35.15], [1.82, 6.16, 33.19], [3.09, 4.29, 33.27], [0.55, 4.3, 33.27], [4.39, 4.37, 31.21], [0.1, 6.18, 32.09], [3.3, 6.15, 31.74], [4.27, 8.0, 42.45], [0.49, 9.86, 42.73], [3.07, 9.86, 42.74], [1.78, 9.86, 40.8], [3.02, 8.01, 40.76], [0.54, 8.01, 40.75], [4.27, 8.01, 38.89], [0.55, 9.86, 38.9], [3.01, 9.87, 38.9], [1.78, 9.86, 37.05], [3.03, 8.01, 37.05], [0.54, 8.01, 37.05], [4.27, 7.99, 35.19], [0.51, 9.86, 35.2], [3.03, 9.85, 35.2], [1.76, 9.81, 33.36], [3.08, 8.02, 33.27], [0.53, 8.01, 33.28], [4.35, 8.02, 31.18], [0.34, 9.87, 31.8], [2.99, 9.77, 31.53], [4.27, 0.58, 42.45], [0.49, 2.44, 42.73], [3.07, 2.44, 42.74], [1.78, 2.44, 40.8], [3.02, 0.59, 40.76], [0.54, 0.59, 40.75], [4.27, 0.59, 38.89], [0.55, 2.45, 38.9], [3.01, 2.45, 38.9], [1.78, 2.45, 37.05], [3.03, 0.59, 37.05], [0.54, 0.59, 37.05], [4.26, 0.59, 35.24], [0.53, 2.46, 35.18], [3.03, 2.47, 35.19], [1.78, 2.47, 33.35], [2.95, 0.59, 33.44], [0.51, 0.59, 33.4], [4.14, 0.5, 31.62], [0.28, 2.43, 31.83], [3.06, 2.61, 31.51]], "relaxed_positions_A": [[3.76, 3.9, 7.66], [0.46, 4.72, 8.56], [4.38, 2.09, 8.51], [2.32, 0.75, 9.65], [2.75, 3.66, 9.6], [3.7, 1.72, 10.18], [1.23, 4.56, 10.22], [4.81, 0.43, 10.76], [0.26, 3.18, 10.79], [1.99, 5.02, 11.91], [2.98, 2.25, 11.85], [3.59, 4.17, 13.08], [1.39, 1.39, 13.08], [2.98, 0.55, 14.3], [2.0, 3.33, 14.3], [4.98, 4.86, 15.44], [0.0, 2.08, 15.44], [1.24, 3.68, 16.0], [3.73, 0.89, 16.0], [2.49, 4.86, 16.55], [2.49, 2.08, 16.55], [4.49, 0.55, 17.7], [0.49, 3.33, 17.7], [3.88, 4.17, 18.91], [1.1, 1.39, 18.91], [0.49, 5.01, 20.13], [4.49, 2.23, 20.13], [2.49, 0.7, 21.27], [2.49, 3.48, 21.27], [3.73, 1.89, 21.83], [1.24, 4.67, 21.83], [0.0, 0.7, 22.39], [4.98, 3.48, 22.39], [2.0, 5.01, 23.53], [2.98, 2.23, 23.53], [3.59, 4.17, 24.75], [1.39, 1.39, 24.75], [3.02, 0.59, 25.95], [2.02, 3.38, 25.98], [4.92, 4.83, 27.3], [5.01, 2.08, 27.17], [1.24, 3.55, 27.66], [3.85, 0.66, 27.6], [2.39, 4.93, 28.28], [2.52, 2.07, 28.26], [4.53, 0.73, 29.47], [0.67, 3.27, 29.51], [1.58, 1.38, 29.97], [3.76, 9.47, 7.66], [0.46, 10.29, 8.56], [4.38, 7.65, 8.51], [2.32, 6.31, 9.65], [2.75, 9.22, 9.6], [3.7, 7.29, 10.18], [1.23, 10.12, 10.22], [4.81, 5.99, 10.76], [0.26, 8.75, 10.79], [1.99, 10.58, 11.91], [2.98, 7.81, 11.85], [3.59, 9.74, 13.08], [1.39, 6.95, 13.08], [2.98, 6.12, 14.3], [2.0, 8.9, 14.3], [4.98, 10.43, 15.44], [0.0, 7.65, 15.44], [1.24, 9.24, 16.0], [3.73, 6.46, 16.0], [2.49, 10.43, 16.55], [2.49, 7.65, 16.55], [4.49, 6.12, 17.7], [0.49, 8.9, 17.7], [3.88, 9.74, 18.91], [1.1, 6.95, 18.91], [0.49, 10.57, 20.13], [4.49, 7.79, 20.13], [2.49, 6.26, 21.27], [2.49, 9.05, 21.27], [3.73, 7.45, 21.83], [1.24, 10.23, 21.83], [0.0, 6.26, 22.39], [4.98, 9.05, 22.39], [2.0, 10.57, 23.53], [2.98, 7.79, 23.53], [3.59, 9.74, 24.75], [1.39, 6.95, 24.75], [3.02, 6.17, 26.0], [2.02, 8.9, 26.0], [0.06, 10.43, 27.18], [5.09, 7.55, 27.25], [1.36, 9.09, 27.8], [3.79, 6.35, 27.65], [2.52, 10.5, 28.3], [2.62, 7.69, 28.32], [4.17, 6.09, 29.67], [0.5, 8.91, 29.4], [2.05, 6.0, 30.31], [4.36, 4.2, 42.53], [0.57, 6.05, 42.82], [3.15, 6.06, 42.82], [1.86, 6.06, 40.89], [3.1, 4.2, 40.85], [0.63, 4.2, 40.84], [4.35, 4.2, 38.97], [0.63, 6.06, 38.99], [3.09, 6.06, 38.99], [1.86, 6.06, 37.13], [3.11, 4.21, 37.13], [0.62, 4.21, 37.13], [4.35, 4.18, 35.28], [0.59, 6.06, 35.24], [3.13, 6.06, 35.25], [1.88, 6.06, 33.4], [3.17, 4.21, 33.37], [0.61, 4.2, 33.33], [4.52, 4.22, 31.23], [0.22, 6.08, 32.1], [3.3, 6.09, 31.87], [4.36, 7.91, 42.53], [0.57, 9.76, 42.82], [3.15, 9.77, 42.82], [1.86, 9.77, 40.89], [3.1, 7.91, 40.85], [0.63, 7.91, 40.84], [4.35, 7.91, 38.97], [0.63, 9.77, 38.99], [3.09, 9.77, 38.99], [1.86, 9.77, 37.13], [3.11, 7.91, 37.13], [0.62, 7.91, 37.13], [4.35, 7.94, 35.28], [0.61, 9.77, 35.27], [3.12, 9.77, 35.28], [1.85, 9.71, 33.43], [3.14, 7.9, 33.4], [0.61, 7.9, 33.33], [4.53, 7.95, 31.13], [0.5, 9.81, 31.79], [3.11, 9.65, 31.59], [4.36, 0.49, 42.53], [0.57, 2.34, 42.82], [3.15, 2.35, 42.82], [1.86, 2.35, 40.89], [3.1, 0.49, 40.85], [0.63, 0.49, 40.84], [4.35, 0.49, 38.97], [0.63, 2.35, 38.99], [3.09, 2.35, 38.99], [1.86, 2.35, 37.13], [3.11, 0.5, 37.13], [0.62, 0.5, 37.13], [4.35, 0.5, 35.29], [0.61, 2.35, 35.26], [3.12, 2.35, 35.26], [1.86, 2.39, 33.44], [3.03, 0.49, 33.44], [0.59, 0.49, 33.41], [4.21, 0.4, 31.61], [0.45, 2.28, 31.8], [3.17, 2.46, 31.6]], "largest_force_eV_per_A": 0.053}, "notes_on_the_results": {"warnings": ["SnWO₄'s bare levels, and so the dipole, are those of its partly filled plane, and may be far from a real surface's. So may the line-up, where the crystals hardly bond.", "The Fermi level has reached r²SCAN's own conduction band, whose carriers hold it back, so the barriers are less sure. The edges are read just behind the relaxed atoms.", "The joined cell has rearranged, moving an atom of Sn in SnWO₄ by 1.4 Å, and another search could end elsewhere."]}, "run_times": ["structure search with the learned potential PET-MAD and D3 (159 atoms): 518 s on 16 vCPUs (AMD EPYC).", "r²SCAN+rVV10 potentials and edges of a bulk crystal in our DFT code (24 atoms): 9 s on 16 vCPUs (AMD EPYC).", "HSE06 band edges of a bulk crystal in our DFT code (24 atoms): 11 s on 60 vCPUs (AMD EPYC).", "r²SCAN+rVV10 relaxation of a slab in our DFT code, 4 runs (63 to 159 atoms): 41 to 1,258 s each on 16 vCPUs (Intel Xeon).", "r²SCAN+rVV10 single point of a slab in our DFT code (159 atoms): 209 s on 60 vCPUs (Intel Xeon).", "r²SCAN+rVV10 single point of a slab in our DFT code, 2 runs (63 to 96 atoms): 97 to 196 s each on 16 vCPUs (Intel Xeon)."]}